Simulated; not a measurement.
{"formula": "BaIn3Ga", "space_group": "Cmcm", "property": "plasma frequency and Fermi velocity", "method": {"name": "r²SCAN", "program": "The DFT code and BoltzTraP2 26.3.1", "known_error": "In our tests on 28 metals, its plasma frequencies missed the measured ones by 13% in the median and were mostly too high, most of all in the magnets Fe and FeSn, at 1.7 and 2.6 times the measured."}, "caution": "Some of these results are doubtful; see the notes after them.", "structure": {"cell": {"a": 6.943, "b": 11.676, "c": 6.934}, "sites": [["Ba", "4c", 0, 0.2448, 0.25], ["In", "4c", 0, 0.8623, 0.25], ["In", "8e", 0.2629, 0, 0], ["Ga", "4c", 0, 0.6316, 0.25]], "relaxed_in": "r²SCAN", "starting_structure": "a guess, made by putting other elements into another crystal's structure, and relaxing or resizing it with learned potentials"}, "values": {"plasma_frequency_eV": null, "rms_fermi_velocity_1e5_m_per_s": null, "resistivity_times_mean_free_path_1e-16_ohm_m2": null}, "ground_state": {"method": "r²SCAN", "program": "dft", "energy_above_hull_meV_per_atom": 6, "magnetic_order": "none"}, "notes_on_the_results": {"notes": ["The sums over the Fermi surface are at 300 K, without spin–orbit coupling. The plasma frequency is Drude's, unscreened. All electrons are taken to have one mean free path λ, which isn't calculated. Correlations that make electrons heavier are left out. The figures below failed a check, so they are only a guide, and aren't given as values.", "The plasma frequency is 4.24 eV along c, 4.21 along a and 2.70 along b, with a root mean square of 3.78. The root-mean-square velocity is 8.61 × 10⁵ m/s. On their own k-mesh, these sums have 0.21 states per eV and atom at the Fermi level.", "The resistivity times λ is 25.8 × 10⁻¹⁶ Ω m² along c, 26.1 along a and 54.1 along b, with a harmonic mean of 31.4.", "These figures fail our check of the slopes at some points, where the interpolated ones are about 7% too shallow."]}, "run_times": {"this_property": ["r²SCAN single point with band energies, 19 runs (10 atoms, 180 k-points): from 10 s (bands at 58 k-points) to 1.8 min (bands at 2,649 k-points) on 16 vCPUs (AMD EPYC), summing to 15 min.", "BoltzTraP2, band interpolation and Boltzmann transport, 5 runs (10 atoms): from 8 s (6 bands, 58 irreducible k-points) to 33 s (6 bands, 2,276 irreducible k-points) on 4 vCPUs (Intel Xeon), summing to 81 s.", "BoltzTraP2, band interpolation and Boltzmann transport, 2 runs (10 atoms, 6 bands): 3.1 min (6,437 irreducible k-points) and 10 min (13,244 irreducible k-points) on 32 vCPUs.", "Together these used 11 vCPU-hours."]}}